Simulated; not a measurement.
{"series": "Pairs of an interstitial O with a defect between the sites in monoclinic ZrO2, at the charge +1", "what_changes": "the partner", "about": "These values are gathered from the members' own records, and the series may have further members that aren't given here. A pair of members is compared in the methods that have both. The methods disagree on it if two put it in opposite orders, each by more than any stated margin, and it's otherwise too close to tell if one is within that margin. Signs are counted likewise. A percentage is null where the mean size is within the margin. Agreement between methods doesn't show that they're right.", "quantities": [{"quantity": "the relaxation volume with the Fermi level tied to the conduction band's edge, in Å³", "methods_and_checks": ["Plane-wave PAW DFT, from supercells' stresses, with each method on its own lattice. Against measurements, and as a share of their mean size, HSE06 missed the volumes of 12 dopants in Si, Ge, GaAs and diamond by 20% on average, the pressure shifts of 16 levels in Si, Ge, GaAs and InP by 19%, and the traceless dipoles of 6 defects in Si and diamond by 26%, with every clear sign right. Most of those levels' shifts are largely the band's own. No other host was checked, and so no oxide or nitride."], "members": [{"member": "an interstitial H", "HSE06": 2.9, "DD-r²SCAN": 2.5, "r²SCAN": 2.7}, {"member": "an interstitial O", "HSE06": 8.1, "DD-r²SCAN": 9.7, "r²SCAN": 9.7}], "agreement": {"margin": 0.7, "all methods": {"on_each_member's_sign": {"agree": 2, "disagree": 0}, "on_each_pair's_order": {"agree": 1, "disagree": 0}}, "DD-r²SCAN against HSE06": {"on_each_member's_sign": {"agree": 2, "disagree": 0}, "on_each_pair's_order": {"agree": 1, "disagree": 0}, "mean_difference": 0.6, "mean_absolute_difference_as_percent_of_the_mean_size": 18.2, "mean_absolute_difference_in_changes_between_members_as_percent_of_their_mean_size": 38.5}, "r²SCAN against HSE06": {"on_each_member's_sign": {"agree": 2, "disagree": 0}, "on_each_pair's_order": {"agree": 1, "disagree": 0}, "mean_difference": 0.7, "mean_absolute_difference_as_percent_of_the_mean_size": 16.4, "mean_absolute_difference_in_changes_between_members_as_percent_of_their_mean_size": 34.6}}}]}